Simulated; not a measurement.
{"formula": "Ti5FeSb3", "space_group": "P6_3/mcm", "property": "orbital make-up of the electronic states", "method": {"name": "r²SCAN, with Löwdin's projections of the states", "program": "our DFT code", "known_error": "In our tests on 61 crystals, our DFT code and VASP agreed within 0.05 eV on a centre and 1 point on a share nine times in ten, but another choice of orbitals often changes a share by 10 to 60% of itself, and typically moves a centre by 0.1 eV, or by 0.3 for an early metal's d and 0.7 for a metal's p."}, "notes": ["Our DFT code projects the states on free atoms' orbitals, made orthogonal by Löwdin's method, and our own script averages over energy, so counts and shares are approximate.", "A shell's centre is the mean energy of the middle 80% of its filled states, over all its element's atoms, and its marks are the means around their 10% and 90% points. Its count includes its share of the bonds, so a formally empty shell has one too.", "Energies are from the Fermi level, and states are counted down to −12 eV, or −17 for Ti 3d, Sb 5s and Sb 5p. A shell may have gaps between its marks, so its centre is a mean and needn't be a level. Weight in a distant band can pull a mark far out, and the centre too.", "Densities of states are of both spins, and are converged to about 5%, except beside narrow peaks and in dips. Those at the Fermi level are averaged over about 0.1 eV, so beside a steep edge they take in its tail.", "The rest of the states lies in shells that aren't named, such as most elements' outer s, or in no orbital, as between the atoms. Most metals' empty p shells aren't projected on, so their neighbours' counts and shares take in part of that weight.", "These states are calculated without spin–orbit coupling, which would split Sb 5p.", "The remaining notes are on the crystal's structure and ground state.", "r²SCAN can give a metal moments that are too large, or that the real one lacks, and can choose the wrong order."], "structure": {"cell": {"a": 8.171, "c": 5.467}, "sites": [["Ti", "4d", "1/3", "2/3", 0], ["Ti", "6g", 0.2669, 0, 0.25], ["Fe", "2b", 0, 0, 0], ["Sb", "6g", 0.6176, 0, 0.25]], "relaxed_in": "r²SCAN", "starting_structure": "a guess, made by putting other elements into another crystal's structure, and relaxing or resizing it with learned potentials"}, "values": {"filled_shells": {"Ti 3d": {"electrons_per_atom": 3.1, "centre_eV": -1.7, "lower_mark_eV": -4.8, "upper_mark_eV": -0.3}, "Fe 3d": {"electrons_per_atom": 6.7, "centre_eV": -2.5, "lower_mark_eV": -4.0, "upper_mark_eV": -1.0}, "Sb 5s": {"electrons_per_atom": 1.5, "centre_eV": -10.55, "lower_mark_eV": -11.7, "upper_mark_eV": -7.4}, "Sb 5p": {"electrons_per_atom": 3.7, "centre_eV": -4.02, "lower_mark_eV": -5.9, "upper_mark_eV": -2.0}}, "states_at_the_fermi_level_per_eV_per_atom": 0.7, "mean_states_per_eV_per_atom_in_ranges_from_the_fermi_level": {"−1.5 to 0 eV": 0.86, "−0.3 to 0 eV": 0.72, "0 to 0.3 eV": 0.56, "0 to 1.5 eV": 0.93}, "shares_at_the_fermi_level_percent": {"Ti 3d": 80, "Fe 3d": 7, "Sb 5p": 4, "the rest": 9}, "states_at_the_fermi_level_per_eV_per_atom_of_its_element": {"Ti 3d": 1.0, "Fe 3d": 0.43, "Sb 5s": 0.01, "Sb 5p": 0.086}}, "ground_state": {"method": "r²SCAN", "program": "our DFT code", "energy_above_hull_meV_per_atom": 0, "magnetic_order": "ferromagnetic"}, "notes_on_the_results": {"notes": ["Within 1.5 eV of the Fermi level the density of states, per eV and atom and averaged over about 0.1 eV, is highest (1.53) at +1.35 eV. Within 1.5 eV of the Fermi level it is lowest (0.47) at +0.30 eV."]}, "run_times": {"this_property": ["Our DFT code, r²SCAN single point with density of states (18 atoms, 175 k-points, 1,200-point k-mesh for the density of states, spin-polarised): 70 s on 16 vCPUs (AMD EPYC)."]}}